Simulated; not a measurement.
{"material": "Pnma ThSe₂(100) on F-43m SiC(110)", "family": "junctions of semiconductors and insulators", "design": {"substrate": "SiC", "film": "ThSe2", "fit": 1}, "method": "One abrupt interface between two stoichiometric slabs in vacuum, at 0 K, with the film strained to the substrate. Indices are on the axes of each space group's standard setting. Each crystal was relaxed beforehand in r²SCAN+rVV10 in VASP. The learned potential PET-MAD ranked its faces and endings, and with D3 chose the arrangement, and but for magnetic metals and some other magnets set the film's thinning and inner displacements and each slab's far face, which DFT holds as they are. r²SCAN+rVV10 in our DFT code (PAW, 480 eV, dipole correction) relaxed up to 6 Å on each side of the interface, and the same atoms of each slab alone, for up to three pairs of endings. The values are those of the pair with the highest work of separation less the cost of its two cuts, which is the potential's less what the bare slabs gain in DFT. Band edges are those of the unstrained bulk crystals in HSE06, plus any spin–orbit shift from r²SCAN in VASP, lined up by the atoms' potentials in each slab's middle, and followed to the interface along any field there.", "check_against_measurements": {"summary": "The valence offsets were compared with published measurements on 103 pairs, whatever face was measured, and the conduction offsets on 40, many of them derived from measured gaps. They were 0.91 and 0.93 eV off (root mean square). Half of the valence offsets were within 0.38 eV, but 19 missed by over 1 eV, and the worst by 3.9 eV. Sorted afterwards, those with a face that is said to be made neutral by a partly filled plane, or with a warning of a field, did no better than predicting no change, and those with a gap of over 6 eV were about 1.2 eV off. The work and the dipole are unchecked. About a fifth of the library was added after this comparison: most of its magnets, ordered alloys and semimetals, every crystal of over 24 atoms, and those with Pr, Nd or a noble gas.", "properties": {"valence offset": {"bar": "missed, with a mean error in a change of 0.92 eV, against a bar of 0.35 and 1.76 for predicting no change", "least_change_taken_as_resolved": "0.95 eV"}, "conduction offset": {"bar": "missed, with a mean error in a change of 0.70 eV, against a bar of 0.35 and 1.42 for predicting no change", "least_change_taken_as_resolved": "0.95 eV"}}}, "known_limit": "Our DFT code often warns that a k-mesh, which is shifted off Γ, lacks the crystal's symmetry. For 107 bulk crystals with that warning, the HSE06 gaps were within 0.1 eV of VASP's. Its effect on the slabs is untested.", "warnings": ["Nothing tests how far the two crystals would react in time, or whether this interface could be grown. Other faces, endings or oxygen contents can give very different values."], "caution": "Some of these results are doubtful; see the notes after them.", "substrate": {"formula": "SiC", "space_group": "F-43m", "lattice_lengths_A": [4.35, 4.35, 4.35], "face": "(110)", "cells_in_the_ending": 1, "outer_planes_before_relaxing": "SiC, SiC at 1.5 Å", "on_the_relaxed_bare_face": "each element's outermost atom lies at a depth of 0.0 Å for C and 0.2 Å for Si", "hse06_gap_eV": 2.22, "r2scan_rvv10_gap_without_spin_orbit_coupling_eV": 1.68, "spin_orbit_coupling_included": false, "bare_ionisation_energy_eV": 6.72, "bare_electron_affinity_eV": 4.49}, "film": {"formula": "ThSe2", "space_group": "Pnma", "lattice_lengths_A": [7.611, 4.432, 9.085], "face": "(100)", "cells_in_the_ending": 1, "outer_planes_before_relaxing": "Se, Se at 1.3 Å, Th₂ at 2.1 Å, Se at 3.0 Å", "on_the_relaxed_bare_face": "each element's outermost atom lies at a depth of 0.0 Å for Se and 1.8 Å for Th", "note": "The lattice lengths are the unstrained crystal's, and the bare levels the strained film's.", "hse06_gap_eV": 1.05, "r2scan_rvv10_gap_without_spin_orbit_coupling_eV": 0.93, "spin_orbit_coupling_included": true, "bare_ionisation_energy_eV": 6.34, "bare_electron_affinity_eV": 5.29}, "fit": "1 cell of ThSe₂(100) on 3 of SiC(110), with [010] along [001], in 40.1 Å² and 108 atoms; the film is strained by +1.6% and −1.8% in the plane and +0.2% along its normal", "values": {"valence_offset_eV": 0.73, "conduction_offset_eV": -0.44, "work_of_separation_J_per_m2": 1.38, "shortest_distance_across_A": 2.03, "interface_dipole_eV": 0.36, "alignment": "straddling (type I), with the lower conduction edge in ThSe₂ and the higher valence edge in ThSe₂"}, "standard_errors": {}, "definitions": {"valence_offset_eV": "The film's valence edge less the substrate's.", "conduction_offset_eV": "The film's conduction edge less the substrate's.", "work_of_separation_J_per_m2": "The energy to part the interface into two relaxed slabs, with the film still strained.", "shortest_distance_across_A": "The shortest distance between an atom of the substrate and one of the film.", "interface_dipole_eV": "How far joining raises the film's levels against the substrate's, from where a common vacuum level puts them."}, "search": ["the learned potential PET-MAD, with D3's dispersion, relaxed 32 placings, and has a work of separation of 1.46 J/m² for this one", "SiC ends, before relaxing and in one cell of its face, in SiC, SiC at 1.5 Å", "ThSe₂ ends, before relaxing and in one cell of its face, in Se, Se at 1.3 Å, Th₂ at 2.1 Å, Se at 3.0 Å"], "other_endings": [], "bonding": "shortest distance across 2.03 Å (Se–C, the film's atom first); contacts within 1.17 times their covalent radii and 0.7 Å of both atoms' shortest: Se–C 2.5 per nm² at 2.03 Å, Se–Si 5.0 per nm² at 2.34–2.51 Å, Th–C 5.0 per nm² at 2.68–3.00 Å, Th–Si 5.0 per nm² at 3.19–3.41 Å", "structure": {"cell_A": [[0.0, 4.35, 0.0], [-9.228, 0.0, 0.0], [0.0, 0.0, 53.76]], "symbols": "Si C Si C Si C Si C Si C Si C Si C Si C Si C Si C Si C Si C Si C Si C Si C Si C Si C Si C Si C Si C Si C Si C Si C Si C Si C Si C Si C Si C Si C Si C Si C Si C Si C Si C Si C Si C Se Se Th Th Se Se Se Se Th Th Se Se Se Se Th Th Se Se Se Se Th Th Se Se Se Se Th Th Se Se Se Se Th Th Se Se", "substrate_atoms": 72, "positions_from_the_learned_potential_A": [[-4.62, 1.95, 6.86], [-6.15, 1.13, 6.62], [-6.15, 0.0, 8.09], [-4.62, 3.29, 8.12], [-4.62, 2.17, 9.7], [-6.15, 1.08, 9.67], [-6.15, 0.0, 11.21], [-4.62, 3.27, 11.21], [-4.61, 2.18, 12.75], [-6.15, 1.09, 12.75], [-6.15, 0.0, 14.29], [-4.61, 3.26, 14.29], [-4.61, 2.18, 15.82], [-6.15, 1.09, 15.82], [-6.15, 0.0, 17.36], [-4.61, 3.26, 17.36], [-4.62, 2.18, 18.91], [-6.15, 1.08, 18.91], [-6.15, 0.0, 20.45], [-4.62, 3.25, 20.47], [-4.6, 2.16, 22.06], [-6.16, 1.1, 22.01], [-6.14, 4.24, 23.44], [-4.6, 3.21, 23.58], [-1.54, 1.95, 6.86], [-3.08, 1.13, 6.62], [-3.08, 0.0, 8.09], [-1.54, 3.29, 8.12], [-1.54, 2.17, 9.7], [-3.08, 1.08, 9.67], [-3.08, 0.0, 11.21], [-1.54, 3.27, 11.21], [-1.54, 2.18, 12.75], [-3.08, 1.09, 12.75], [-3.08, 0.0, 14.29], [-1.54, 3.26, 14.29], [-1.54, 2.18, 15.82], [-3.08, 1.09, 15.82], [-3.08, 0.0, 17.36], [-1.54, 3.26, 17.36], [-1.54, 2.17, 18.88], [-3.08, 1.09, 18.91], [-3.09, 4.34, 20.44], [-1.54, 3.28, 20.4], [-1.56, 2.16, 21.88], [-3.06, 1.05, 22.0], [-3.12, 4.28, 23.59], [-1.5, 3.22, 23.42], [-7.69, 1.95, 6.86], [-0.0, 1.13, 6.62], [-0.0, 0.0, 8.09], [-7.69, 3.29, 8.12], [-7.69, 2.17, 9.7], [-0.0, 1.08, 9.67], [-0.0, 0.0, 11.21], [-7.69, 3.27, 11.21], [-7.69, 2.18, 12.75], [0.0, 1.09, 12.75], [-9.23, 0.0, 14.29], [-7.69, 3.26, 14.29], [-7.69, 2.18, 15.82], [-9.23, 1.09, 15.82], [-9.23, 0.0, 17.36], [-7.69, 3.26, 17.36], [-7.68, 2.18, 18.9], [-9.22, 1.1, 18.87], [-9.22, 4.35, 20.38], [-7.68, 3.27, 20.45], [-7.7, 2.21, 22.03], [-0.01, 1.13, 21.87], [-0.04, 0.0, 23.3], [-7.76, 3.36, 23.55], [-0.5, 1.51, 47.14], [-6.76, 3.69, 46.54], [-5.85, 1.51, 44.99], [-0.77, 3.7, 45.37], [-2.99, 1.51, 44.79], [-8.43, 1.51, 43.55], [-5.3, 3.68, 42.95], [-1.68, 3.68, 42.37], [-3.48, 1.52, 41.46], [-8.1, 3.69, 41.39], [-6.28, 1.49, 40.6], [-0.78, 1.45, 39.73], [-3.83, 3.67, 39.3], [-7.55, 3.63, 38.44], [-5.74, 1.43, 37.65], [-1.13, 3.6, 37.57], [-2.94, 1.45, 36.78], [-8.44, 1.49, 35.93], [-5.39, 3.63, 35.48], [-1.67, 3.67, 34.62], [-3.48, 1.52, 33.83], [-8.1, 3.69, 33.76], [-6.28, 1.49, 32.97], [-0.78, 1.45, 32.11], [-3.83, 3.67, 31.67], [-7.55, 3.63, 30.81], [-5.74, 1.43, 30.02], [-1.15, 3.68, 29.96], [-2.94, 1.52, 29.12], [-8.47, 1.37, 28.35], [-5.41, 3.55, 27.86], [-1.72, 3.9, 26.9], [-3.56, 1.76, 26.16], [-8.05, 3.41, 26.25], [-6.33, 1.19, 25.37], [-0.92, 1.79, 24.79]], "relaxed_positions_A": [[-4.62, 1.95, 6.86], [-6.15, 1.13, 6.62], [-6.15, 0.0, 8.09], [-4.62, 3.29, 8.12], [-4.62, 2.17, 9.7], [-6.15, 1.08, 9.67], [-6.15, 0.0, 11.21], [-4.62, 3.27, 11.21], [-4.61, 2.18, 12.75], [-6.15, 1.09, 12.75], [-6.15, 0.0, 14.29], [-4.61, 3.26, 14.29], [-4.61, 2.18, 15.82], [-6.15, 1.09, 15.82], [-6.15, 0.0, 17.36], [-4.61, 3.26, 17.36], [-4.62, 2.18, 18.92], [-6.15, 1.08, 18.91], [-6.15, 0.01, 20.46], [-4.61, 3.25, 20.47], [-4.59, 2.17, 22.06], [-6.15, 1.1, 22.02], [-6.12, 4.25, 23.46], [-4.6, 3.22, 23.59], [-1.54, 1.95, 6.86], [-3.08, 1.13, 6.62], [-3.08, 0.0, 8.09], [-1.54, 3.29, 8.12], [-1.54, 2.17, 9.7], [-3.08, 1.08, 9.67], [-3.08, 0.0, 11.21], [-1.54, 3.27, 11.21], [-1.54, 2.18, 12.75], [-3.08, 1.09, 12.75], [-3.08, 0.0, 14.29], [-1.54, 3.26, 14.29], [-1.54, 2.18, 15.82], [-3.08, 1.09, 15.82], [-3.08, 0.0, 17.36], [-1.54, 3.26, 17.36], [-1.54, 2.17, 18.89], [-3.08, 1.09, 18.91], [-3.09, 4.35, 20.46], [-1.54, 3.28, 20.41], [-1.56, 2.16, 21.9], [-3.06, 1.06, 22.01], [-3.13, 4.32, 23.65], [-1.48, 3.22, 23.45], [-7.69, 1.95, 6.86], [-0.0, 1.13, 6.62], [-0.0, 0.0, 8.09], [-7.69, 3.29, 8.12], [-7.69, 2.17, 9.7], [-0.0, 1.08, 9.67], [-0.0, 0.0, 11.21], [-7.69, 3.27, 11.21], [-7.69, 2.18, 12.75], [0.0, 1.09, 12.75], [-9.23, 0.0, 14.29], [-7.69, 3.26, 14.29], [-7.69, 2.18, 15.82], [-9.23, 1.09, 15.82], [-9.23, 0.0, 17.36], [-7.69, 3.26, 17.36], [-7.68, 2.18, 18.91], [-9.22, 1.09, 18.88], [-9.22, 4.35, 20.4], [-7.68, 3.26, 20.46], [-7.69, 2.21, 22.04], [-0.0, 1.13, 21.89], [-0.03, 0.0, 23.32], [-7.74, 3.36, 23.6], [-0.54, 1.55, 47.19], [-6.8, 3.73, 46.59], [-5.88, 1.55, 45.04], [-0.81, 3.74, 45.41], [-3.02, 1.55, 44.83], [-8.47, 1.55, 43.6], [-5.34, 3.72, 42.99], [-1.72, 3.73, 42.42], [-3.52, 1.56, 41.5], [-8.13, 3.74, 41.43], [-6.32, 1.54, 40.64], [-0.82, 1.49, 39.78], [-3.86, 3.71, 39.34], [-7.59, 3.67, 38.48], [-5.78, 1.47, 37.7], [-1.17, 3.64, 37.62], [-2.98, 1.5, 36.83], [-8.48, 1.53, 35.97], [-5.43, 3.67, 35.53], [-1.71, 3.71, 34.67], [-3.52, 1.56, 33.88], [-8.13, 3.74, 33.81], [-6.32, 1.54, 33.02], [-0.82, 1.49, 32.15], [-3.86, 3.71, 31.71], [-7.59, 3.67, 30.86], [-5.78, 1.47, 30.07], [-1.2, 3.74, 29.97], [-2.97, 1.6, 29.13], [-8.45, 1.43, 28.39], [-5.44, 3.57, 27.95], [-1.64, 4.01, 26.94], [-3.51, 1.97, 26.1], [-8.0, 3.4, 26.26], [-6.26, 1.18, 25.41], [-0.9, 1.83, 24.81]], "largest_force_eV_per_A": 0.067}, "notes_on_the_results": {"warnings": ["The joined cell has rearranged, moving an atom of Se in ThSe₂ by 3.6 Å, and another search could end elsewhere."]}, "run_times": ["structure search with the learned potential PET-MAD and D3 (108 atoms): 312 s on 16 vCPUs (AMD EPYC).", "r²SCAN+rVV10 potentials and edges of a bulk crystal in our DFT code, 2 runs (2 to 12 atoms): 6 to 7 s each on 16 vCPUs (AMD EPYC, Intel Xeon).", "HSE06 band edges of a bulk crystal in our DFT code, 2 runs (2 to 12 atoms): 8 to 12 s each on 16 vCPUs (AMD EPYC, Intel Xeon).", "r²SCAN+rVV10 relaxation of a slab in our DFT code, 3 runs (36 to 108 atoms): 52 to 564 s each on 16 vCPUs (Intel Xeon).", "r²SCAN+rVV10 single point of a slab in our DFT code, 3 runs (36 to 108 atoms): 28 to 110 s each on 16 vCPUs (Intel Xeon)."]}